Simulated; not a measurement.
{"formula": "AgGaP2O7", "space_group": "P2_1/c", "property": "effective masses", "method": {"name": "r²SCAN without spin–orbit coupling or phonons, as the bare bands' conductivity masses, averaged over each edge's carriers at 300 K", "program": "The DFT code and BoltzTraP2 26.3.1", "known_error": "We have no test on bands as narrow as its holes', whose masses depend strongly on the functional, and whose real carriers often hop as small polarons, while in our tests the electrons' masses of 12 semiconductors were 8% off HSE06's."}, "notes": ["A carrier's mass is the harmonic mean over directions.", "The distance to the next band is the least at one k-point, among the states within 0.1 eV of the edge.", "A density-of-states mass gives the effective density of states at 300 K, and can lie under the conductivity mass where a band isn't parabolic.", "Values are capped at 50 mₑ. A heavier mass is only rough, and the interpolation's noise can make it far too light.", "The remaining notes are on the crystal's structure and ground state.", "r²SCAN puts Cu's and Ag's filled d levels too high, so such a compound's gap is typically 0.8 to 1.5 eV too narrow, and can close."], "values": {"electron_mass_mₑ": 0.51, "electron_masses_by_direction_mₑ": {"at 8° from [101]": 0.48, "along [10−1]": 0.52, "along b": 0.52}, "electron_density_of_states_mass_mₑ": 0.5, "effective_density_of_conduction_states_at_300_K_per_cm3": 8.9e+18, "conduction_bottom_at": "Γ", "distance_to_the_next_conduction_band_eV": 1.16, "hole_mass_mₑ": 18, "hole_masses_by_direction_mₑ": {"at 18° from the normal to the ab plane": 9.6, "along b": 19, "at 18° from a": "over 50"}, "hole_density_of_states_mass_mₑ": 15, "effective_density_of_valence_states_at_300_K_per_cm3": 1.4e+21, "valence_top_at": "Γ", "distance_to_the_next_valence_band_eV": 0.0}, "structure": {"cell": {"a": 7.037, "b": 9.907, "c": 8.049, "beta": 109.22}, "sites": [["Ag", "4e", 0.1639, 0.1826, 0.0599], ["Ga", "4e", 0.233, 0.6053, 0.2608], ["P", "4e", 0.1412, 0.59, 0.8259], ["P", "4e", 0.461, 0.6427, 0.6966], ["O", "4e", 0.0182, 0.0272, 0.2224], ["O", "4e", 0.0733, 0.7233, 0.7273], ["O", "4e", 0.1431, 0.5973, 0.0113], ["O", "4e", 0.3178, 0.621, 0.5128], ["O", "4e", 0.3333, 0.0802, 0.7696], ["O", "4e", 0.3662, 0.564, 0.8263], ["O", "4e", 0.4809, 0.7094, 0.2573]], "relaxed_in": "r²SCAN", "starting_structure": "a guess, made by putting other elements into another crystal's structure, and relaxing or resizing it with learned potentials"}, "ground_state": {"method": "r²SCAN", "program": "dft", "energy_above_hull_meV_per_atom": 0, "magnetic_order": "none"}, "notes_on_the_results": {"notes": ["Holes, whose edge lies at Γ: 9.56 mₑ at 18° from the normal to the ab plane, 18.9 along b and 81 at 18° from a, with a harmonic mean of 17.7. Their density-of-states mass, with all bands and valleys, is 14.8 mₑ. At the edge's own wavevector, the next band lies 0.02 eV lower. Among the states within 0.1 eV of the edge, that vertical distance falls to zero."]}, "run_times": {"this_property": ["r²SCAN single point with band energies, 6 runs (44 atoms, 20 k-points): from 8 s (bands at 1 k-point) to 2.4 min (bands at 320 k-points) on 16 vCPUs (AMD EPYC), summing to 5.7 min.", "BoltzTraP2, band interpolation and Boltzmann transport (44 atoms, 11 bands, 278 irreducible k-points): 5 s on 4 vCPUs (AMD EPYC).", "Together these used 91 vCPU-minutes."]}}